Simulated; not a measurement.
{"material": "amorphous As₃₉Ge₁₇Te₃₉.₂Se₄.₈", "family": "chalcogenide glasses", "design": {"Ge": 17, "As": 39, "Sb": 0, "Si": 0, "Ga": 0, "chalcogens": {"Te": 89, "Se": 11}}, "nominal_atomic_percent": {"As": 39, "Ge": 17, "Te": 39.16, "Se": 4.84}, "method": "One small cell of this glass, which a learned potential quenched from the melt. r²SCAN-D3 in the DFT code relaxed the atoms without spin, in a cell whose volume the potential had set, and HSE06 was run on the result. A gap lies between a cell's highest filled and lowest empty levels at Γ. The gap without tail states leaves about four orbitals per hundred atoms out of each band. The formation energy is from the elements' crystals, with no correction. The quench is many orders of magnitude faster than any real melt's, and the glass has no hydrogen or pores, so a deposited film may be denser or lighter. This composition may crystallise or unmix when it is really melted. In tests r²SCAN-D3 lowered the potential's resting cells by 20 to 75 meV/atom, so the potential's structures are approximate.", "check_against_measurements": "None of these values has been checked against measurements.", "atoms_in_the_cell": {"As": 32, "Ge": 14, "Se": 4, "Te": 32}, "shows_crystalline_order": false, "formation_energy_ev_per_atom": 0.095, "r2scan_gap_ev": 0.241, "r2scan_gap_without_tail_states_ev": 1.043, "hse06_gap_ev": 0.437, "hse06_gap_without_tail_states_ev": 1.363, "relaxation": {"converged": true, "steps": 19, "energy_change_ev": -2.855, "largest_force_left_ev_per_angstrom": 0.03}, "structure_from_the_learned_potential": {"cubic_cell_side_angstrom": 13.718, "positions_angstrom": {"As": [[9.787, 3.904, 8.943], [6.862, 8.857, 8.724], [7.501, 5.321, 5.288], [0.986, 13.432, 7.823], [12.271, 6.627, 3.817], [2.737, 4.08, 11.578], [6.508, 11.325, 8.485], [8.028, 12.803, 11.377], [6.475, 4.818, 7.506], [1.34, 9.392, 4.503], [3.661, 8.192, 1.428], [2.349, 0.338, 5.824], [10.586, 1.625, 6.446], [5.007, 13.693, 13.002], [0.555, 1.826, 6.594], [8.855, 2.249, 4.551], [7.178, 12.716, 13.708], [9.341, 9.21, 8.479], [2.688, 0.542, 9.491], [8.743, 9.462, 0.99], [1.536, 13.448, 3.526], [3.49, 2.651, 8.182], [6.633, 3.496, 3.824], [8.352, 5.892, 8.708], [7.798, 3.14, 0.43], [12.516, 0.967, 5.031], [7.706, 5.814, 11.092], [4.636, 3.973, 9.937], [8.514, 3.232, 11.712], [5.856, 0.087, 10.661], [5.24, 1.238, 7.138], [5.718, 7.026, 4.835]], "Ge": [[0.578, 2.934, 1.187], [1.456, 1.998, 11.082], [5.915, 8.075, 2.534], [6.778, 8.782, 6.276], [0.111, 11.462, 3.869], [12.316, 8.661, 10.697], [8.477, 0.828, 0.99], [9.67, 0.933, 11.492], [12.678, 2.797, 3.189], [6.319, 2.468, 10.903], [1.323, 8.919, 8.083], [2.428, 7.809, 11.32], [9.938, 6.725, 11.632], [1.982, 5.561, 3.694]], "Se": [[4.916, 2.301, 4.986], [10.923, 3.982, 6.815], [11.645, 6.464, 9.961], [2.318, 10.442, 6.427]], "Te": [[10.806, 9.353, 2.624], [9.982, 9.359, 11.782], [13.636, 4.539, 4.992], [6.937, 10.454, 2.759], [8.489, 13.667, 3.447], [6.013, 11.241, 5.904], [12.062, 12.084, 5.663], [2.089, 11.949, 11.192], [7.563, 2.436, 8.044], [11.53, 0.457, 9.675], [7.873, 6.97, 1.196], [9.338, 8.628, 5.866], [10.892, 0.729, 0.05], [0.366, 8.747, 12.624], [12.907, 2.805, 10.074], [4.395, 7.082, 12.896], [3.414, 9.876, 9.903], [12.624, 11.116, 1.575], [10.908, 5.718, 0.142], [0.56, 7.226, 2.201], [1.653, 5.769, 9.866], [12.946, 8.32, 5.722], [3.247, 10.736, 0.732], [10.232, 3.719, 2.885], [3.763, 12.062, 3.09], [9.099, 11.839, 8.287], [2.897, 3.669, 2.195], [13.418, 4.729, 13.176], [12.868, 10.36, 8.837], [1.072, 0.808, 13.382], [3.357, 6.334, 5.802], [5.291, 2.58, 13.515]]}}, "structure_relaxed_by_dft": {"cubic_cell_side_angstrom": 13.718, "positions_angstrom": {"As": [[9.965, 4.04, 9.176], [6.831, 8.71, 8.59], [7.617, 5.433, 5.227], [1.356, 13.398, 7.96], [12.087, 6.371, 3.98], [3.086, 4.315, 11.529], [6.279, 11.162, 8.476], [8.374, 12.712, 11.166], [6.62, 4.982, 7.464], [1.115, 9.245, 4.636], [3.134, 8.331, 1.711], [2.359, 0.541, 5.824], [10.57, 1.334, 7.302], [5.285, 13.281, 12.758], [0.502, 1.714, 6.889], [9.102, 2.159, 4.497], [7.501, 12.524, 13.519], [9.279, 9.261, 8.257], [2.958, 0.846, 9.51], [8.681, 9.369, 0.969], [1.471, 13.379, 3.673], [3.567, 2.846, 8.1], [6.998, 3.431, 3.895], [8.544, 5.959, 8.716], [7.59, 2.965, 0.265], [12.284, 0.809, 5.604], [7.84, 5.688, 11.077], [4.816, 4.051, 9.828], [8.43, 3.182, 11.614], [6.159, 13.6, 10.398], [5.257, 1.382, 7.032], [5.708, 7.0, 4.733]], "Ge": [[0.659, 3.188, 1.053], [1.695, 2.263, 11.119], [5.646, 7.735, 2.225], [6.678, 8.834, 6.144], [0.008, 11.413, 4.004], [12.15, 8.85, 10.75], [8.602, 0.734, 0.765], [9.897, 0.926, 11.265], [12.894, 2.352, 3.044], [6.428, 2.323, 10.482], [0.984, 8.941, 8.356], [2.18, 8.086, 11.53], [10.016, 6.681, 11.623], [1.921, 5.562, 3.642]], "Se": [[5.137, 2.199, 4.763], [11.062, 3.682, 7.079], [11.735, 6.578, 9.952], [2.036, 10.251, 6.615]], "Te": [[10.982, 9.164, 2.248], [9.727, 9.341, 11.622], [13.598, 4.379, 4.881], [6.673, 10.106, 2.648], [8.413, 13.699, 3.236], [5.529, 11.154, 5.947], [12.031, 11.962, 5.92], [1.52, 12.197, 11.39], [7.538, 2.538, 7.971], [11.856, 0.595, 9.526], [8.285, 6.748, 1.092], [9.205, 8.872, 5.553], [11.068, 0.635, 13.543], [0.054, 8.85, 12.811], [13.018, 3.264, 10.907], [3.977, 7.27, 13.222], [2.911, 10.256, 10.084], [12.422, 11.473, 1.74], [10.938, 5.841, 0.152], [0.324, 7.163, 2.261], [2.04, 6.099, 9.813], [12.766, 8.13, 5.845], [2.844, 10.822, 0.828], [10.454, 3.46, 2.644], [3.77, 12.203, 2.985], [8.796, 11.903, 8.083], [2.995, 3.823, 2.117], [0.133, 5.055, 12.95], [12.64, 10.564, 8.929], [1.617, 1.036, 13.48], [3.359, 6.358, 5.711], [5.158, 2.017, 13.666]]}}, "run_times": ["a learned potential's quench at 0.5 K/ps in LAMMPS, 4 melts to a run, 4 runs (399 to 401 atoms): 7,154 to 7,305 s each on 4 vCPUs (AMD EPYC).", "a learned potential's quench of 6 small cells in LAMMPS (82 atoms): 255 s on 4 vCPUs (AMD EPYC).", "r²SCAN-D3 relaxation, 6 runs (82 atoms): 124 to 353 s each on 16 vCPUs (AMD EPYC, Intel Xeon).", "r²SCAN-D3 single point, 6 runs (82 atoms): 15 to 26 s each on 16 vCPUs (AMD EPYC, Intel Xeon).", "HSE06 single point, 6 runs (82 atoms): 31 to 50 s each on 16 vCPUs (AMD EPYC, Intel Xeon)."]}